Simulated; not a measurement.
{"formula": "Sr2Pd6Ge", "space_group": "Fm-3m", "property": "plasma frequency and Fermi velocity", "method": {"name": "r²SCAN", "program": "The DFT code and BoltzTraP2 26.3.1", "known_error": "In our tests on 28 metals, its plasma frequencies missed the measured ones by 13% in the median and were mostly too high, most of all in the magnets Fe and FeSn, at 1.7 and 2.6 times the measured."}, "notes": ["BoltzTraP2 interpolated the bands from 680 irreducible k-points. The sums over the Fermi surface are at 300 K, without spin–orbit coupling. The plasma frequency is Drude's, unscreened. All electrons are taken to have one mean free path λ, which isn't calculated. Correlations that make electrons heavier are left out."], "caution": "The crystal's structure or ground state is in some doubt; see the notes after the results.", "structure": {"cell": {"a": 8.824}, "sites": [["Sr", "8c", 0.25, 0.25, 0.25], ["Pd", "24e", 0.2755, 0, 0], ["Ge", "4a", 0, 0, 0]], "relaxed_in": "r²SCAN", "starting_structure": "a guess, made by putting other elements into another crystal's structure, and relaxing or resizing it with learned potentials"}, "values": {"plasma_frequency_eV": 2.11, "rms_fermi_velocity_1e5_m_per_s": 2.94, "resistivity_times_mean_free_path_1e-16_ohm_m2": 42.8}, "ground_state": {"method": "r²SCAN", "program": "dft", "energy_above_hull_meV_per_atom": 0, "magnetic_order": "none"}, "notes_on_the_results": {"notes": ["On their own k-mesh, these sums have 0.38 states per eV and atom at the Fermi level.", "The remaining notes are on the crystal's structure and ground state.", "Learned potentials relaxed some other structures of this formula and put them higher, and DFT didn't calculate them, so one may still be lower."]}, "run_times": {"this_property": ["r²SCAN single point with band energies, 3 runs (9 atoms, 7×7×7 k-mesh): from 12 s (bands at 22 k-points) to 21 s (bands at 120 k-points) on 4 vCPUs (AMD EPYC), summing to 47 s.", "r²SCAN single point with band energies, 6 runs (9 atoms, 7×7×7 k-mesh): from 9 s (bands at 286 k-points) to 18 s (bands at 320 k-points) on 16 vCPUs (AMD EPYC), summing to 83 s.", "BoltzTraP2, band interpolation and Boltzmann transport, 5 runs (9 atoms, 4 bands): from 6 s (22 irreducible k-points) to 14 s (680 irreducible k-points) on 4 vCPUs (AMD EPYC), summing to 41 s.", "Together these used 28 vCPU-minutes."]}}